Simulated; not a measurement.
{"material": "Fm-3m Pd(111) on Ama2 Sr₂SnS₄(010)", "family": "metals on semiconductors and insulators", "design": {"substrate": "Sr2SnS4", "film": "Pd", "fit": 1}, "method": "One abrupt interface between two stoichiometric slabs in vacuum, at 0 K, with the film strained to the substrate. Indices are on the axes of each space group's standard setting. Each crystal was relaxed beforehand in r²SCAN+rVV10 in VASP. The learned potential PET-MAD ranked its faces and endings, and with D3 chose the arrangement, and but for magnetic metals and some other magnets set the film's thinning and inner displacements and each slab's far face, which DFT holds as they are. r²SCAN+rVV10 in our DFT code (PAW, 480 eV, dipole correction) relaxed up to 6 Å on each side of the interface, and the same atoms of each slab alone, for up to three pairs of endings. The values are those of the pair with the highest work of separation less the cost of its two cuts, which is the potential's less what the bare slabs gain in DFT. Band edges are those of the unstrained bulk crystals in HSE06, plus any spin–orbit shift from r²SCAN in VASP, lined up by the atoms' potentials in each slab's middle, and followed to the interface along any field there.", "check_against_measurements": {"summary": "The barriers were compared with published measurements on 249 pairs, whatever face was measured and with a pair's two barriers related by its measured gap, and were 0.45 eV off for electrons and 0.53 for holes (root mean square), with the largest misses on wide gaps. Their differences between two substrates under one metal beat predicting none, though for electrons only narrowly without the gaps of over 5 eV, but those between two metals on one substrate didn't: they were 0.44 eV off against 0.38, though 70% of those measured at 0.2 eV or more had the right sign. The works were compared with those of 62 pairs, mostly from liquid drops on ceramics or glass and then raised by 28% (the median by which the solid metals' calculated surface energies exceed their liquids' measured surface tensions), and were 0.76 J/m² too high on average, most of all on nitrides, SiC and diamond, and their differences were worse than predicting none (1.04 against 0.54 J/m²). The dipole is unchecked. Where two metals' barriers were calculated to differ by 0.65 eV or more, the measured difference was typically a third of that, so a ranking of metals is the calculation's, and may not hold in real contacts. The 25 electron barriers that were calculated at 0.6 eV or less, with 1.5 eV or more for holes, were 0.5 eV too low on average. About a fifth of the library was added after this comparison: most of its magnets, ordered alloys and semimetals, every crystal of over 24 atoms, and those with Pr, Nd or a noble gas. Eleven electron barriers with those metals, seven of them Cr's, were then 0.77 eV off, or 0.43 without Cr on BN, which was 2.2 eV too low. Three more were stopped unfinished.", "properties": {"electron barrier": {"bar": "missed, with an error in a change of substrate of 0.63 eV, against a bar of 0.40 and 1.31 for predicting no change", "least_change_taken_as_resolved": "0.65 eV"}, "hole barrier": {"bar": "missed, with an error in a change of substrate of 0.80 eV, against a bar of 0.40 and 1.71 for predicting no change", "least_change_taken_as_resolved": "0.8 eV"}}, "failed": {"a barrier's change between two metals on one substrate": "an error of 0.44 eV, against a bar of 0.40 and 0.38 for predicting no change", "work of separation": "an error in a change of 1.04 J/m², against a bar of 0.45 and 0.54 for predicting no change"}}, "known_limit": "Against measurements of liquid metals on crystals with a gap, this method's works of separation did worse than predicting no change. They are those of ideal, clean faces, and can be many times the measured ones, above all on diamond, SiC and nitrides.", "warnings": ["Nothing tests how far the two crystals would react in time, or whether this interface could be grown. Other faces, endings or oxygen contents can give very different values."], "caution": "Some of these results are doubtful; see the notes after them.", "substrate": {"formula": "Sr2SnS4", "space_group": "Ama2", "lattice_lengths_A": [9.994, 10.327, 7.275], "face": "(010)", "cells_in_the_ending": 1, "outer_planes_before_relaxing": "Sr, S₂ at 0.7 Å, Sr at 2.0 Å, SnS₂ at 2.3 Å (the cut goes through a plane of Sr₂, and leaves it partly filled, with Sr)", "on_the_relaxed_bare_face": "each element's outermost atom lies at a depth of 0.0 Å for Sr, 0.0 Å for S and 1.7 Å for Sn", "hse06_gap_eV": 3.59, "r2scan_rvv10_gap_without_spin_orbit_coupling_eV": 3.03, "spin_orbit_coupling_included": true, "bare_ionisation_energy_eV": 5.41, "bare_electron_affinity_eV": 1.83}, "film": {"formula": "Pd", "space_group": "Fm-3m", "lattice_lengths_A": [3.897, 3.897, 3.897], "face": "(111)", "cells_in_the_ending": 1, "outer_planes_before_relaxing": "Pd, Pd at 2.3 Å", "note": "The lattice lengths are the unstrained crystal's, and the bare levels the strained film's.", "bare_work_function_eV": 5.31}, "fit": "11 cells of Pd(111) on 1 of Sr₂SnS₄(010), with [2-31] along [001], in 72.7 Å² and 122 atoms; the film is strained by +2.9% and −2.4% in the plane and −0.1% along its normal", "values": {"electron_barrier_eV": 1.28, "hole_barrier_eV": 2.31, "work_of_separation_J_per_m2": 1.39, "shortest_distance_across_A": 2.23, "interface_dipole_eV": 2.21}, "standard_errors": {}, "definitions": {"electron_barrier_eV": "The substrate's conduction edge less the Fermi level.", "hole_barrier_eV": "The Fermi level less the substrate's valence edge.", "work_of_separation_J_per_m2": "The energy to part the interface into two relaxed slabs, with the film still strained.", "shortest_distance_across_A": "The shortest distance between an atom of the substrate and one of the film.", "interface_dipole_eV": "How far joining raises the film's levels against the substrate's, from where a common vacuum level puts them."}, "search": ["the learned potential PET-MAD, with D3's dispersion, relaxed 32 placings, and has a work of separation of 1.47 J/m² for this one", "Sr₂SnS₄ ends, before relaxing and in one cell of its face, in Sr, S₂ at 0.7 Å, Sr at 2.0 Å, SnS₂ at 2.3 Å (the cut goes through a plane of Sr₂, and leaves it partly filled, with Sr)"], "other_endings": [], "bonding": "shortest distance across 2.23 Å (Pd–S, the film's atom first); contacts within 1.17 times their covalent radii and 0.7 Å of both atoms' shortest: Pd–S 9.6 per nm² at 2.23–2.44 Å, Pd–Sn 1.4 per nm² at 2.60 Å, Pd–Sr 4.1 per nm² at 2.82–3.13 Å", "structure": {"cell_A": [[7.275, 0.0, 0.0], [0.0, 9.994, 0.0], [0.0, 0.0, 46.08]], "symbols": "Sr S S Sr Sn S S S S Sn Sr S S Sr Sr S S Sr Sn S S S S Sn Sr S S Sr Sr S S Sr Sn S S S S Sn Sr S S Sr Sr S S Sr Sn S S S S Sn Sr S S Sr Pd Pd Pd Pd Pd Pd Pd Pd Pd Pd Pd Pd Pd Pd Pd Pd Pd Pd Pd Pd Pd Pd Pd Pd Pd Pd Pd Pd Pd Pd Pd Pd Pd Pd Pd Pd Pd Pd Pd Pd Pd Pd Pd Pd Pd Pd Pd Pd Pd Pd Pd Pd Pd Pd Pd Pd Pd Pd Pd Pd Pd Pd Pd Pd Pd Pd", "substrate_atoms": 56, "positions_from_the_learned_potential_A": [[0.21, 0.11, 6.87], [5.87, 2.49, 6.99], [1.17, 7.4, 6.92], [3.7, 7.24, 8.4], [4.1, 2.5, 8.57], [2.45, 0.71, 8.59], [2.7, 4.45, 8.63], [5.86, 9.2, 9.03], [5.97, 5.47, 9.34], [0.11, 7.33, 9.09], [0.35, 2.99, 9.51], [5.09, 2.35, 10.78], [1.84, 7.45, 10.78], [3.58, 9.96, 11.44], [3.78, 4.91, 11.52], [1.9, 2.5, 12.09], [4.98, 7.5, 12.18], [0.28, 7.5, 13.42], [0.2, 2.5, 13.76], [6.07, 0.55, 13.79], [6.07, 4.45, 13.79], [2.44, 9.45, 14.28], [2.44, 5.55, 14.28], [3.83, 7.5, 14.31], [3.92, 2.5, 14.65], [1.34, 2.5, 15.9], [5.54, 7.5, 15.98], [7.27, 0.0, 16.62], [7.27, 5.0, 16.62], [5.54, 2.5, 17.25], [1.34, 7.5, 17.34], [3.92, 7.5, 18.58], [3.83, 2.5, 18.92], [2.44, 0.55, 18.95], [2.44, 4.45, 18.95], [6.07, 9.45, 19.45], [6.07, 5.55, 19.45], [0.2, 7.5, 19.48], [0.28, 2.5, 19.82], [4.98, 2.5, 21.06], [1.9, 7.5, 21.15], [3.88, 9.86, 21.73], [3.61, 5.04, 21.85], [1.55, 1.9, 22.63], [4.98, 7.25, 23.4], [0.39, 8.5, 23.51], [6.93, 2.22, 24.13], [5.51, 0.34, 24.18], [5.26, 3.91, 23.97], [2.38, 9.34, 25.53], [1.84, 5.8, 24.15], [3.47, 7.11, 25.48], [3.36, 2.15, 25.29], [0.62, 2.9, 26.37], [6.68, 8.45, 26.56], [6.69, 5.63, 25.57], [0.35, 3.19, 39.21], [6.57, 4.35, 36.96], [5.52, 5.52, 34.75], [0.49, 3.05, 32.54], [6.71, 4.22, 30.34], [1.02, 4.5, 28.09], [5.64, 1.37, 39.21], [4.59, 2.54, 36.96], [3.54, 3.7, 34.75], [5.78, 1.24, 32.52], [4.74, 2.41, 30.26], [6.21, 2.71, 27.97], [3.0, 2.28, 39.21], [1.94, 3.44, 36.96], [0.89, 4.61, 34.75], [3.15, 2.13, 32.53], [2.08, 3.3, 30.34], [3.64, 3.6, 28.07], [6.3, 8.64, 39.21], [5.25, 9.8, 36.96], [4.2, 0.98, 34.75], [6.45, 8.52, 32.53], [5.37, 9.65, 30.29], [6.95, 0.05, 28.08], [3.66, 9.55, 39.21], [2.61, 0.72, 36.96], [1.55, 1.89, 34.75], [3.79, 9.41, 32.5], [2.73, 0.59, 30.25], [4.31, 0.84, 28.03], [1.01, 0.47, 39.21], [7.24, 1.63, 36.96], [6.18, 2.79, 34.75], [1.16, 0.33, 32.51], [0.08, 1.5, 30.29], [1.73, 1.73, 28.05], [6.96, 5.92, 39.21], [5.91, 7.08, 36.96], [4.86, 8.25, 34.75], [7.1, 5.79, 32.53], [6.03, 6.99, 30.32], [0.42, 7.17, 28.09], [4.32, 6.83, 39.21], [3.27, 7.99, 36.96], [2.21, 9.15, 34.75], [4.45, 6.71, 32.52], [3.38, 7.88, 30.18], [4.9, 8.09, 27.87], [1.67, 7.73, 39.21], [0.62, 8.9, 36.96], [6.84, 0.07, 34.75], [1.82, 7.6, 32.5], [0.78, 8.78, 30.29], [2.33, 9.05, 27.87], [4.98, 4.1, 39.21], [3.93, 5.26, 36.96], [2.87, 6.43, 34.75], [5.12, 3.96, 32.53], [4.02, 5.16, 30.34], [5.6, 5.4, 28.19], [2.33, 5.01, 39.21], [1.28, 6.17, 36.96], [0.23, 7.34, 34.75], [2.47, 4.87, 32.54], [1.43, 6.04, 30.27], [3.0, 6.24, 27.92]], "relaxed_positions_A": [[0.21, 0.11, 6.87], [5.87, 2.49, 6.99], [1.17, 7.4, 6.92], [3.7, 7.24, 8.4], [4.1, 2.5, 8.57], [2.45, 0.71, 8.59], [2.7, 4.45, 8.63], [5.86, 9.2, 9.03], [5.97, 5.47, 9.34], [0.11, 7.33, 9.09], [0.35, 2.99, 9.51], [5.09, 2.35, 10.78], [1.84, 7.45, 10.78], [3.58, 9.96, 11.44], [3.78, 4.91, 11.52], [1.9, 2.5, 12.09], [4.98, 7.5, 12.18], [0.28, 7.5, 13.42], [0.2, 2.5, 13.76], [6.07, 0.55, 13.79], [6.07, 4.45, 13.79], [2.44, 9.45, 14.28], [2.44, 5.55, 14.28], [3.83, 7.5, 14.31], [3.92, 2.5, 14.65], [1.34, 2.5, 15.9], [5.54, 7.5, 15.98], [7.27, 0.0, 16.62], [7.27, 5.0, 16.62], [5.54, 2.5, 17.25], [1.34, 7.5, 17.34], [3.92, 7.5, 18.58], [3.83, 2.5, 18.92], [2.44, 0.55, 18.95], [2.44, 4.45, 18.95], [6.07, 9.45, 19.45], [6.07, 5.55, 19.45], [0.2, 7.5, 19.48], [0.28, 2.5, 19.82], [4.98, 2.5, 21.06], [1.9, 7.5, 21.15], [3.82, 9.89, 21.79], [3.47, 4.97, 21.92], [1.62, 2.1, 22.59], [4.87, 7.24, 23.43], [0.34, 8.38, 23.53], [6.99, 2.24, 24.11], [5.58, 0.35, 24.12], [5.28, 3.89, 23.92], [2.34, 9.39, 25.44], [1.74, 5.79, 24.2], [3.37, 7.13, 25.5], [3.44, 2.14, 25.36], [0.64, 2.9, 26.38], [6.66, 8.43, 26.57], [6.59, 5.59, 25.63], [0.36, 3.19, 39.23], [6.59, 4.35, 36.99], [5.53, 5.52, 34.77], [0.49, 3.05, 32.56], [6.71, 4.22, 30.38], [1.03, 4.51, 28.11], [5.66, 1.37, 39.23], [4.6, 2.53, 36.99], [3.55, 3.7, 34.77], [5.79, 1.24, 32.54], [4.75, 2.41, 30.29], [6.23, 2.7, 27.99], [3.01, 2.28, 39.23], [1.96, 3.44, 36.99], [0.91, 4.61, 34.77], [3.15, 2.14, 32.55], [2.09, 3.31, 30.37], [3.66, 3.59, 28.12], [6.32, 8.64, 39.23], [5.27, 9.8, 36.99], [4.21, 0.98, 34.77], [6.47, 8.53, 32.56], [5.38, 9.66, 30.32], [6.96, 0.04, 28.09], [3.67, 9.55, 39.23], [2.62, 0.72, 36.99], [1.57, 1.88, 34.77], [3.8, 9.41, 32.52], [2.74, 0.6, 30.28], [4.31, 0.86, 28.07], [1.03, 0.47, 39.23], [7.25, 1.63, 36.99], [6.2, 2.79, 34.77], [1.17, 0.34, 32.54], [0.08, 1.5, 30.3], [1.74, 1.72, 28.07], [6.98, 5.92, 39.23], [5.93, 7.08, 36.99], [4.87, 8.24, 34.77], [7.11, 5.79, 32.56], [6.05, 7.0, 30.36], [0.44, 7.17, 28.11], [4.33, 6.83, 39.23], [3.28, 7.99, 36.99], [2.23, 9.15, 34.77], [4.45, 6.72, 32.55], [3.39, 7.89, 30.18], [4.91, 8.12, 27.94], [1.69, 7.73, 39.23], [0.64, 8.89, 36.99], [6.86, 0.07, 34.77], [1.83, 7.6, 32.52], [0.79, 8.79, 30.31], [2.34, 9.06, 27.86], [4.99, 4.1, 39.23], [3.94, 5.26, 36.99], [2.89, 6.43, 34.77], [5.11, 3.97, 32.56], [4.01, 5.17, 30.39], [5.61, 5.4, 28.27], [2.35, 5.01, 39.23], [1.3, 6.17, 36.99], [0.24, 7.34, 34.77], [2.46, 4.88, 32.58], [1.43, 6.04, 30.29], [3.04, 6.25, 27.92]], "largest_force_eV_per_A": 0.028}, "notes_on_the_results": {"warnings": ["Sr₂SnS₄'s bare levels, and so the dipole, are those of its partly filled plane, and may be far from a real surface's. So may the line-up, where the crystals hardly bond.", "The joined cell has rearranged, moving an atom of Sr in Sr₂SnS₄ by 1.6 Å, and another search could end elsewhere.", "The crystals have begun to react or mix, and the values include that. These atoms have lost at least half of their shortest bonds to their own crystal, and are bonded to the other: 1 S of Sr₂SnS₄ (from Sn to Pd)."]}, "run_times": ["structure search with the learned potential PET-MAD and D3 (122 atoms): 301 s on 16 vCPUs (AMD EPYC).", "r²SCAN+rVV10 potentials and edges of a bulk crystal in our DFT code (14 atoms): 10 s on 16 vCPUs (AMD EPYC).", "HSE06 band edges of a bulk crystal in our DFT code (14 atoms): 14 s on 16 vCPUs (AMD EPYC).", "r²SCAN+rVV10 relaxation of a slab in our DFT code, 3 runs (56 to 122 atoms): 27 to 340 s each on 16 vCPUs (AMD EPYC, Intel Xeon).", "r²SCAN+rVV10 single point of a slab in our DFT code (122 atoms): 421 s on 60 vCPUs (AMD EPYC).", "r²SCAN+rVV10 single point of a slab in our DFT code, 2 runs (56 to 66 atoms): 59 to 112 s each on 16 vCPUs (AMD EPYC)."]}